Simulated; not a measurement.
{"material": "amorphous Al₅₉Ta₂₇Si₁₄ oxide", "family": "silicate, aluminate and oxynitride glasses", "design": {"Al": 59, "Mg": 0, "Sr": 0, "La": 0, "Y": 0, "Sc": 0, "Ta": 27, "Ti": 0, "nitrogen": 0}, "nominal_atomic_percent": {"Al": 20.77, "Ta": 9.51, "Si": 4.93, "O": 64.79}, "method": "One small cell of this glass, which a learned potential quenched from the melt. r²SCAN in the DFT code relaxed the atoms without spin, in a cell whose volume the potential had set, and HSE06 was run on the result. A gap lies between a cell's highest filled and lowest empty levels at Γ, so tail and defect states count. The formation energy is from the elements' crystals and O₂ and N₂ molecules, with no correction. The quench is many orders of magnitude faster than any real melt's, and the glass has no hydrogen or pores, so a deposited film may be denser or lighter. This composition may crystallise or unmix when it is really melted.", "check_against_measurements": "None of these values has been checked against measurements.", "atoms_in_the_cell": {"Al": 16, "O": 52, "Si": 4, "Ta": 8}, "shows_crystalline_order": false, "formation_energy_ev_per_atom": -3.019, "r2scan_gap_ev": 4.329, "hse06_gap_ev": 5.485, "relaxation": {"converged": true, "steps": 12, "energy_change_ev": -0.215, "largest_force_left_ev_per_angstrom": 0.017}, "structure_from_the_learned_potential": {"cubic_cell_side_angstrom": 10.201, "positions_angstrom": {"Al": [[3.218, 10.19, 1.718], [2.172, 4.697, 3.389], [2.877, 0.598, 4.924], [0.039, 0.195, 3.521], [3.871, 7.53, 0.28], [2.323, 8.057, 3.081], [0.642, 2.68, 5.455], [6.094, 5.902, 9.984], [10.122, 3.785, 8.667], [4.531, 2.619, 3.194], [6.407, 0.017, 2.459], [7.44, 3.058, 10.13], [4.842, 5.964, 2.841], [4.969, 2.937, 9.431], [8.206, 3.414, 6.888], [7.555, 5.528, 4.362]], "O": [[4.917, 10.099, 1.351], [0.398, 8.571, 3.288], [9.571, 7.968, 9.353], [2.154, 0.49, 0.339], [9.511, 2.946, 4.314], [10.014, 3.442, 6.876], [0.826, 2.568, 9.551], [6.121, 7.268, 6.24], [7.775, 6.203, 0.027], [1.587, 9.814, 8.094], [3.274, 1.845, 2.208], [4.699, 2.946, 7.699], [8.321, 3.513, 8.684], [2.843, 8.363, 1.407], [7.159, 3.992, 3.663], [4.258, 0.331, 8.854], [1.445, 4.008, 1.975], [7.698, 1.793, 6.488], [1.471, 6.377, 3.31], [6.783, 9.923, 8.001], [0.668, 7.474, 6.982], [8.457, 0.564, 3.396], [3.985, 4.404, 3.122], [8.446, 2.899, 1.324], [6.121, 1.776, 2.918], [6.279, 1.759, 9.764], [7.299, 9.812, 0.95], [9.224, 0.547, 8.405], [1.92, 3.838, 4.908], [5.991, 9.212, 3.834], [2.817, 7.012, 9.205], [2.331, 1.959, 6.928], [7.425, 4.948, 6.21], [4.855, 4.874, 5.873], [0.011, 5.416, 9.31], [6.004, 4.111, 0.086], [3.467, 7.195, 6.298], [1.051, 0.962, 4.892], [9.887, 6.767, 1.442], [8.868, 9.427, 6.42], [2.722, 9.793, 3.426], [0.532, 1.257, 2.195], [5.355, 8.09, 9.692], [9.047, 6.311, 3.967], [3.929, 2.134, 4.828], [3.308, 2.697, 9.903], [3.995, 9.653, 5.673], [5.708, 5.672, 8.288], [2.397, 4.712, 7.341], [6.177, 6.425, 3.816], [3.83, 7.248, 3.662], [4.825, 6.247, 1.094]], "Si": [[10.119, 6.974, 3.007], [9.333, 6.525, 10.131], [8.041, 0.416, 7.25], [5.984, 5.72, 6.738]], "Ta": [[1.611, 2.346, 1.143], [4.964, 8.186, 5.006], [8.133, 2.479, 3.118], [2.276, 6.592, 7.495], [3.58, 3.504, 6.322], [2.63, 1.139, 8.727], [6.004, 9.899, 9.767], [10.101, 9.036, 7.903]]}}, "structure_relaxed_by_dft": {"cubic_cell_side_angstrom": 10.201, "positions_angstrom": {"Al": [[3.288, 0.044, 1.75], [2.16, 4.712, 3.393], [2.833, 0.662, 5.03], [10.191, 0.246, 3.467], [3.881, 7.541, 0.297], [2.319, 8.142, 3.094], [0.573, 2.752, 5.371], [6.075, 5.912, 9.996], [10.081, 3.771, 8.661], [4.537, 2.668, 3.172], [6.538, 0.034, 2.53], [7.386, 3.07, 10.121], [4.832, 6.01, 2.882], [4.938, 2.902, 9.431], [8.177, 3.39, 6.879], [7.541, 5.567, 4.343]], "O": [[5.001, 10.099, 1.402], [0.393, 8.612, 3.26], [9.456, 7.931, 9.309], [2.185, 0.482, 0.366], [9.434, 3.036, 4.257], [9.992, 3.425, 6.863], [0.77, 2.577, 9.566], [6.139, 7.287, 6.281], [7.766, 6.126, 0.086], [1.568, 9.723, 8.077], [3.326, 1.909, 2.128], [4.814, 2.948, 7.674], [8.278, 3.498, 8.668], [2.892, 8.406, 1.436], [7.059, 4.069, 3.588], [4.26, 0.205, 8.855], [1.486, 4.006, 1.96], [7.712, 1.755, 6.48], [1.479, 6.424, 3.309], [6.837, 9.899, 8.071], [0.685, 7.386, 6.995], [8.388, 0.598, 3.327], [3.975, 4.456, 3.154], [8.429, 2.959, 1.302], [6.137, 1.817, 2.901], [6.247, 1.729, 9.805], [7.365, 9.758, 0.973], [9.271, 0.493, 8.374], [1.901, 3.848, 4.904], [6.021, 9.25, 3.909], [2.838, 6.985, 9.22], [2.506, 1.802, 6.864], [7.415, 4.945, 6.176], [4.85, 4.864, 5.892], [10.195, 5.404, 9.29], [5.936, 4.103, 0.09], [3.487, 7.136, 6.355], [0.967, 1.015, 4.88], [9.907, 6.779, 1.411], [8.825, 9.359, 6.416], [2.711, 9.884, 3.447], [0.511, 1.336, 2.171], [5.416, 8.044, 9.746], [9.035, 6.353, 3.929], [3.959, 2.15, 4.792], [3.252, 2.64, 9.769], [3.938, 9.617, 5.691], [5.729, 5.662, 8.288], [2.467, 4.63, 7.376], [6.159, 6.499, 3.859], [3.829, 7.33, 3.693], [4.815, 6.254, 1.134]], "Si": [[10.128, 7.007, 2.982], [9.308, 6.498, 10.12], [8.063, 0.386, 7.262], [5.985, 5.729, 6.739]], "Ta": [[1.614, 2.372, 1.091], [4.986, 8.209, 5.034], [8.061, 2.563, 3.073], [2.295, 6.523, 7.527], [3.633, 3.444, 6.349], [2.654, 0.982, 8.73], [6.078, 9.851, 9.838], [10.07, 8.948, 7.867]]}}, "run_times": ["a learned potential's quench at 7 K/ps in LAMMPS, 4 melts to a run, 4 runs (398 to 403 atoms): 3,680 to 4,020 s each on 4 vCPUs (AMD EPYC).", "a learned potential's quench of 6 small cells in LAMMPS (80 atoms): 277 s on 4 vCPUs (AMD EPYC).", "r²SCAN relaxation, 6 runs (79 to 80 atoms): 19 to 52 s each on 16 vCPUs (AMD EPYC).", "r²SCAN single point, 6 runs (79 to 80 atoms): 6 to 10 s each on 16 vCPUs (AMD EPYC, Intel Xeon).", "HSE06 single point, 6 runs (79 to 80 atoms): 12 to 23 s each on 16 vCPUs (AMD EPYC, Intel Xeon)."]}